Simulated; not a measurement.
{"material": "amorphous Si₁₅Se₅₂.₇Te₃₂.₃", "family": "chalcogenide glasses", "design": {"Ge": 0, "As": 0, "Sb": 0, "Si": 15, "Ga": 0, "chalcogens": {"Se": 62, "Te": 38}}, "nominal_atomic_percent": {"Si": 15, "Se": 52.7, "Te": 32.3}, "method": "One small cell of this glass, which a learned potential quenched from the melt. r²SCAN-D3 in the DFT code relaxed the atoms without spin, in a cell whose volume the potential had set, and HSE06 was run on the result. A gap lies between a cell's highest filled and lowest empty levels at Γ. The gap without tail states leaves about four orbitals per hundred atoms out of each band. The formation energy is from the elements' crystals, with no correction. The quench is many orders of magnitude faster than any real melt's, and the glass has no hydrogen or pores, so a deposited film may be denser or lighter. This composition may crystallise or unmix when it is really melted. In tests r²SCAN-D3 lowered the potential's resting cells by 20 to 75 meV/atom, so the potential's structures are approximate.", "check_against_measurements": "None of these values has been checked against measurements.", "atoms_in_the_cell": {"Se": 42, "Si": 12, "Te": 26}, "shows_crystalline_order": false, "formation_energy_ev_per_atom": -0.122, "r2scan_gap_ev": 0.955, "r2scan_gap_without_tail_states_ev": 1.451, "hse06_gap_ev": 1.373, "hse06_gap_without_tail_states_ev": 1.925, "relaxation": {"converged": true, "steps": 34, "energy_change_ev": -3.121, "largest_force_left_ev_per_angstrom": 0.051}, "structure_from_the_learned_potential": {"cubic_cell_side_angstrom": 13.928, "positions_angstrom": {"Se": [[6.998, 2.511, 13.761], [11.231, 12.442, 11.609], [11.81, 6.365, 0.805], [0.003, 1.193, 6.675], [5.1, 11.197, 7.642], [9.664, 4.862, 9.91], [0.969, 9.42, 11.69], [9.154, 5.51, 6.239], [3.603, 0.605, 12.929], [7.72, 8.039, 11.066], [12.404, 2.433, 3.062], [8.732, 6.912, 2.963], [0.537, 5.938, 10.405], [5.598, 0.123, 2.325], [8.521, 1.372, 10.573], [1.444, 0.183, 2.08], [0.296, 8.116, 4.802], [11.08, 12.983, 5.764], [2.115, 4.59, 9.208], [13.617, 9.708, 1.379], [0.45, 13.103, 12.378], [12.672, 8.5, 11.773], [11.675, 12.886, 1.481], [10.064, 9.4, 0.351], [3.299, 3.435, 10.911], [8.252, 6.076, 13.497], [9.042, 1.41, 2.922], [2.513, 0.514, 9.338], [0.559, 2.751, 13.734], [4.547, 9.29, 4.697], [13.722, 11.982, 8.823], [3.766, 3.643, 2.147], [1.669, 3.853, 3.236], [6.527, 1.156, 11.778], [10.219, 2.075, 7.345], [6.71, 9.79, 12.321], [3.441, 11.312, 11.012], [10.758, 1.74, 13.523], [12.595, 4.594, 7.661], [12.898, 1.607, 10.027], [3.845, 7.686, 9.989], [5.946, 5.813, 5.124]], "Si": [[11.022, 1.14, 1.774], [0.317, 0.286, 8.748], [12.164, 8.505, 0.086], [2.472, 13.341, 11.351], [10.457, 13.392, 13.521], [0.515, 2.273, 2.028], [1.484, 0.668, 13.771], [12.419, 2.339, 7.925], [9.71, 7.23, 0.921], [2.017, 7.412, 11.352], [7.52, 0.809, 1.301], [10.333, 4.325, 7.786]], "Te": [[8.099, 12.607, 0.061], [8.796, 11.914, 5.465], [6.299, 2.978, 8.09], [7.419, 0.199, 6.395], [4.846, 13.226, 6.1], [4.413, 4.489, 6.701], [2.672, 6.413, 13.569], [1.653, 6.605, 6.427], [3.05, 10.989, 3.481], [1.069, 7.743, 2.363], [9.094, 12.794, 10.14], [7.834, 8.931, 8.653], [12.602, 11.051, 5.043], [10.308, 10.066, 8.802], [4.72, 5.09, 12.22], [3.729, 10.667, 0.818], [0.953, 11.48, 6.56], [7.129, 5.182, 9.569], [2.52, 8.69, 8.009], [11.953, 7.93, 8.116], [5.569, 12.331, 9.898], [5.085, 2.171, 3.793], [4.307, 7.024, 3.527], [10.763, 7.467, 5.672], [5.768, 8.846, 0.6], [7.514, 4.92, 1.757]]}}, "structure_relaxed_by_dft": {"cubic_cell_side_angstrom": 13.928, "positions_angstrom": {"Se": [[7.45, 2.742, 13.642], [11.056, 12.274, 11.544], [11.874, 6.448, 1.677], [0.153, 1.472, 6.83], [3.888, 11.523, 7.328], [9.227, 4.645, 9.981], [0.262, 9.214, 11.472], [9.074, 5.542, 6.423], [3.76, 0.359, 12.976], [7.629, 8.21, 10.79], [12.549, 2.525, 2.967], [8.297, 7.018, 3.136], [0.379, 5.541, 11.248], [5.809, 0.54, 2.418], [8.528, 1.289, 10.274], [1.607, 0.173, 2.188], [0.039, 7.153, 4.434], [10.723, 12.834, 4.569], [1.918, 4.182, 10.069], [0.275, 9.529, 1.358], [0.5, 13.073, 12.554], [12.343, 7.983, 12.286], [11.891, 13.013, 1.248], [10.367, 9.559, 1.155], [3.704, 3.7, 11.504], [8.682, 6.479, 13.584], [9.301, 1.584, 2.797], [2.503, 0.501, 9.484], [0.839, 2.705, 13.789], [3.856, 8.986, 4.995], [13.647, 11.995, 8.488], [3.833, 3.871, 2.032], [1.834, 3.853, 3.307], [6.666, 1.655, 11.677], [10.258, 2.038, 7.285], [7.294, 10.152, 12.226], [3.071, 11.026, 11.169], [10.913, 1.803, 13.323], [12.426, 4.592, 8.228], [12.768, 1.312, 10.093], [3.15, 7.65, 9.566], [5.714, 5.563, 5.3]], "Si": [[11.228, 1.266, 1.59], [0.348, 0.253, 8.756], [12.334, 8.443, 0.64], [2.48, 13.193, 11.416], [10.525, 13.458, 13.392], [0.71, 2.277, 2.08], [1.682, 0.59, 13.875], [12.375, 2.327, 8.092], [9.777, 7.379, 1.457], [1.715, 7.415, 11.362], [7.697, 1.01, 1.256], [10.187, 4.259, 7.934]], "Te": [[8.167, 12.788, 0.104], [8.44, 11.738, 4.295], [5.896, 2.654, 7.949], [7.61, 13.026, 6.659], [5.035, 13.798, 6.437], [4.082, 4.573, 7.118], [3.297, 7.334, 13.319], [1.349, 6.738, 6.52], [4.988, 11.012, 3.788], [1.456, 7.361, 2.005], [8.877, 12.695, 10.211], [7.646, 9.189, 8.464], [12.176, 10.722, 4.812], [10.184, 10.25, 8.239], [5.142, 5.798, 11.548], [4.322, 10.672, 1.19], [0.449, 11.666, 6.013], [6.877, 5.119, 9.008], [1.699, 9.095, 8.012], [11.762, 8.021, 8.05], [5.057, 11.154, 9.549], [5.601, 2.871, 3.554], [4.222, 6.886, 3.648], [11.088, 6.985, 5.624], [6.524, 9.086, 0.473], [7.371, 5.155, 1.492]]}}, "run_times": ["a learned potential's quench at 0.5 K/ps in LAMMPS, 4 melts to a run, 4 runs (399 to 400 atoms): 4,478 to 5,227 s each on 4 vCPUs (AMD EPYC).", "a learned potential's quench of 6 small cells in LAMMPS (80 atoms): 214 s on 4 vCPUs (AMD EPYC).", "r²SCAN-D3 relaxation, 6 runs (80 to 81 atoms): 362 to 782 s each on 16 vCPUs (AMD EPYC, Intel Xeon).", "r²SCAN-D3 single point, 6 runs (80 to 81 atoms): 10 to 18 s each on 16 vCPUs (AMD EPYC, Intel Xeon).", "HSE06 single point, 6 runs (80 to 81 atoms): 26 to 43 s each on 16 vCPUs (AMD EPYC)."]}